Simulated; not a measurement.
{"material": "Fmmm Cs₂P₃(001) on P6₃mc GaN(10-10)", "family": "junctions of semiconductors and insulators", "design": {"substrate": "GaN", "film": "Cs2P3", "fit": 1}, "method": "One abrupt interface between two stoichiometric slabs in vacuum, at 0 K, with the film strained to the substrate. Indices are on the axes of each space group's standard setting. Each crystal was relaxed beforehand in r²SCAN+rVV10 in VASP. The learned potential PET-MAD ranked its faces and endings, and with D3 chose the arrangement, and but for magnetic metals and some other magnets set the film's thinning and inner displacements and each slab's far face, which DFT holds as they are. r²SCAN+rVV10 in our DFT code (PAW, 480 eV, dipole correction) relaxed up to 6 Å on each side of the interface, and the same atoms of each slab alone, for up to three pairs of endings. The values are those of the pair with the highest work of separation less the cost of its two cuts, which is the potential's less what the bare slabs gain in DFT. Band edges are those of the unstrained bulk crystals in HSE06, plus any spin–orbit shift from r²SCAN in VASP, lined up by the atoms' potentials in each slab's middle, and followed to the interface along any field there.", "check_against_measurements": {"summary": "The valence offsets were compared with published measurements on 103 pairs, whatever face was measured, and the conduction offsets on 40, many of them derived from measured gaps. They were 0.91 and 0.93 eV off (root mean square). Half of the valence offsets were within 0.38 eV, but 19 missed by over 1 eV, and the worst by 3.9 eV. Sorted afterwards, those with a face that is said to be made neutral by a partly filled plane, or with a warning of a field, did no better than predicting no change, and those with a gap of over 6 eV were about 1.2 eV off. The work and the dipole are unchecked. About a fifth of the library was added after this comparison: most of its magnets, ordered alloys and semimetals, every crystal of over 24 atoms, and those with Pr, Nd or a noble gas.", "properties": {"valence offset": {"bar": "missed, with a mean error in a change of 0.92 eV, against a bar of 0.35 and 1.76 for predicting no change", "least_change_taken_as_resolved": "0.95 eV"}, "conduction offset": {"bar": "missed, with a mean error in a change of 0.70 eV, against a bar of 0.35 and 1.42 for predicting no change", "least_change_taken_as_resolved": "0.95 eV"}}}, "known_limit": "Our DFT code often warns that a k-mesh, which is shifted off Γ, lacks the crystal's symmetry. For 107 bulk crystals with that warning, the HSE06 gaps were within 0.1 eV of VASP's. Its effect on the slabs is untested.", "warnings": ["Nothing tests how far the two crystals would react in time, or whether this interface could be grown. Other faces, endings or oxygen contents can give very different values."], "caution": "Some of these results are doubtful; see the notes after them.", "substrate": {"formula": "GaN", "space_group": "P6_3mc", "lattice_lengths_A": [3.182, 3.182, 5.183], "face": "(10-10)", "cells_in_the_ending": 1, "outer_planes_before_relaxing": "GaN, GaN at 0.9 Å, GaN at 2.8 Å", "on_the_relaxed_bare_face": "each element's outermost atom lies at a depth of 0.0 Å for N and 0.2 Å for Ga", "hse06_gap_eV": 3.2, "r2scan_rvv10_gap_without_spin_orbit_coupling_eV": 2.32, "spin_orbit_coupling_included": true, "bare_ionisation_energy_eV": 6.54, "bare_electron_affinity_eV": 3.34}, "film": {"formula": "Cs2P3", "space_group": "Fmmm", "lattice_lengths_A": [9.42, 9.976, 14.971], "face": "(001)", "cells_in_the_ending": 1, "outer_planes_before_relaxing": "Cs, P at 1.6 Å, P₂ at 2.7 Å (the cut goes through a plane of Cs₂, and leaves it partly filled, with Cs)", "on_the_relaxed_bare_face": "each element's outermost atom lies at a depth of 0.0 Å for Cs and 1.2 Å for P", "note": "The lattice lengths are the unstrained crystal's, and the bare levels the strained film's.", "hse06_gap_eV": 1.39, "r2scan_rvv10_gap_without_spin_orbit_coupling_eV": 1.02, "spin_orbit_coupling_included": true, "bare_ionisation_energy_eV": 1.71, "bare_electron_affinity_eV": 0.33}, "fit": "2 cells of Cs₂P₃(001) on 6 of GaN(10-10), with [100] along [1-210], in 99.0 Å² and 228 atoms; the film is strained by +3.9% and +1.4% in the plane and −1.4% along its normal", "values": {"valence_offset_eV": 2.94, "conduction_offset_eV": 1.13, "work_of_separation_J_per_m2": 0.29, "shortest_distance_across_A": 3.1, "interface_dipole_eV": -1.89, "alignment": "staggered (type II), with the lower conduction edge in GaN and the higher valence edge in Cs₂P₃"}, "standard_errors": {"valence_offset_eV": 0.2, "conduction_offset_eV": 0.2, "interface_dipole_eV": 0.2}, "definitions": {"valence_offset_eV": "The film's valence edge less the substrate's.", "conduction_offset_eV": "The film's conduction edge less the substrate's.", "work_of_separation_J_per_m2": "The energy to part the interface into two relaxed slabs, with the film still strained.", "shortest_distance_across_A": "The shortest distance between an atom of the substrate and one of the film.", "interface_dipole_eV": "How far joining raises the film's levels against the substrate's, from where a common vacuum level puts them.", "standard_errors": "Rough allowances for tied endings, a field in a slab, charge in r²SCAN's bands or a semimetal's gap on the k-mesh. They aren't statistical, and leave out the method's own error."}, "search": ["the learned potential PET-MAD, with D3's dispersion, relaxed 32 placings, and has a work of separation of 0.54 J/m² for this one", "GaN ends, before relaxing and in one cell of its face, in GaN, GaN at 0.9 Å, GaN at 2.8 Å", "Cs₂P₃ ends, before relaxing and in one cell of its face, in Cs, P at 1.6 Å, P₂ at 2.7 Å (the cut goes through a plane of Cs₂, and leaves it partly filled, with Cs)"], "other_endings": [], "bonding": "shortest distance across 3.10 Å (Cs–N, the film's atom first); contacts within 1.17 times their covalent radii and 0.7 Å of both atoms' shortest: Cs–N 4.0 per nm² at 3.10–3.42 Å, Cs–Ga 2.0 per nm² at 3.63–3.67 Å", "structure": {"cell_A": [[9.547, 0.0, 0.0], [0.0, 10.366, 0.0], [0.0, 0.0, 56.0]], "symbols": "Ga N Ga N Ga N Ga N Ga N Ga N Ga N Ga N Ga N Ga N Ga N Ga N Ga N Ga N Ga N Ga N Ga N Ga N Ga N Ga N Ga N Ga N Ga N Ga N Ga N Ga N Ga N Ga N Ga N Ga N Ga N Ga N Ga N Ga N Ga N Ga N Ga N Ga N Ga N Ga N Ga N Ga N Ga N Ga N Ga N Ga N Ga N Ga N Ga N Ga N Ga N Ga N Ga N Ga N Ga N Ga N Ga N Ga N Ga N Ga N Ga N Ga N Ga N Ga N Ga N Ga N Ga N Ga N Ga N Ga N Ga N Ga N Ga N Ga N Ga N Ga N Ga N Ga N Ga N Ga N Ga N Ga N Ga N Ga N Cs P P P Cs Cs P P P Cs Cs P P P Cs Cs P P P Cs Cs P P P Cs Cs P P P Cs Cs P P P Cs Cs P P P Cs Cs P P P Cs Cs P P P Cs Cs P P P Cs Cs P P P Cs", "substrate_atoms": 168, "positions_from_the_learned_potential_A": [[3.18, 5.01, 7.27], [3.18, 3.22, 7.01], [1.59, 2.61, 7.81], [1.59, 0.66, 7.88], [1.59, 5.16, 9.78], [1.59, 3.22, 9.73], [0.0, 2.61, 10.64], [9.55, 0.65, 10.65], [3.18, 5.18, 12.49], [3.18, 3.23, 12.49], [1.59, 2.59, 13.41], [1.59, 0.64, 13.41], [1.59, 5.18, 15.24], [1.59, 3.23, 15.24], [0.0, 2.59, 16.16], [0.0, 0.64, 16.16], [3.18, 5.18, 18.0], [3.18, 3.23, 18.0], [1.59, 2.59, 18.92], [1.59, 0.64, 18.92], [1.6, 5.2, 20.75], [1.59, 3.24, 20.76], [0.0, 2.57, 21.62], [0.01, 0.63, 21.7], [3.18, 5.19, 23.61], [3.18, 3.24, 23.53], [1.59, 2.41, 24.14], [1.62, 0.61, 24.45], [3.18, 10.2, 7.27], [3.18, 8.41, 7.01], [1.59, 7.79, 7.81], [1.59, 5.84, 7.88], [1.59, 10.35, 9.78], [1.59, 8.41, 9.73], [0.0, 7.79, 10.64], [9.55, 5.83, 10.65], [3.18, 10.37, 12.49], [3.18, 8.41, 12.49], [1.59, 7.77, 13.41], [1.59, 5.82, 13.41], [1.59, 10.37, 15.24], [1.59, 8.41, 15.24], [0.0, 7.77, 16.16], [0.0, 5.82, 16.16], [3.18, 10.37, 18.0], [3.18, 8.41, 18.0], [1.59, 7.77, 18.92], [1.59, 5.82, 18.92], [1.59, 0.02, 20.75], [1.6, 8.42, 20.77], [9.55, 7.76, 21.6], [0.0, 5.82, 21.67], [3.19, 0.01, 23.52], [3.19, 8.43, 23.55], [1.59, 7.6, 24.11], [1.57, 5.8, 24.46], [6.36, 5.01, 7.27], [6.37, 3.22, 7.01], [4.78, 2.61, 7.81], [4.77, 0.66, 7.88], [4.77, 5.16, 9.78], [4.77, 3.22, 9.73], [3.18, 2.61, 10.64], [3.18, 0.65, 10.65], [6.36, 5.18, 12.49], [6.36, 3.23, 12.49], [4.77, 2.59, 13.41], [4.77, 0.64, 13.41], [4.77, 5.18, 15.24], [4.77, 3.23, 15.24], [3.18, 2.59, 16.16], [3.18, 0.64, 16.16], [6.36, 5.18, 18.0], [6.36, 3.23, 18.0], [4.77, 2.59, 18.92], [4.77, 0.64, 18.92], [4.77, 5.2, 20.76], [4.77, 3.24, 20.76], [3.18, 2.58, 21.61], [3.18, 0.64, 21.67], [6.36, 5.19, 23.59], [6.37, 3.24, 23.53], [4.78, 2.43, 24.12], [4.76, 0.63, 24.43], [6.36, 10.2, 7.27], [6.37, 8.41, 7.01], [4.78, 7.79, 7.81], [4.77, 5.84, 7.88], [4.77, 10.35, 9.78], [4.77, 8.41, 9.73], [3.18, 7.79, 10.64], [3.18, 5.83, 10.65], [6.36, 10.37, 12.49], [6.36, 8.41, 12.49], [4.77, 7.77, 13.41], [4.77, 5.82, 13.41], [4.77, 10.37, 15.24], [4.77, 8.41, 15.24], [3.18, 7.77, 16.16], [3.18, 5.82, 16.16], [6.36, 10.37, 18.0], [6.36, 8.41, 18.0], [4.77, 7.77, 18.92], [4.77, 5.82, 18.92], [4.78, 0.01, 20.75], [4.77, 8.42, 20.76], [3.19, 7.75, 21.61], [3.18, 5.81, 21.7], [6.37, 0.01, 23.59], [6.36, 8.43, 23.52], [4.78, 7.58, 24.13], [4.77, 5.79, 24.43], [9.55, 5.01, 7.27], [0.0, 3.22, 7.01], [7.96, 2.61, 7.81], [7.96, 0.66, 7.88], [7.96, 5.16, 9.78], [7.96, 3.22, 9.73], [6.37, 2.61, 10.64], [6.36, 0.65, 10.65], [9.55, 5.18, 12.49], [9.55, 3.23, 12.49], [7.96, 2.59, 13.41], [7.96, 0.64, 13.41], [7.96, 5.18, 15.24], [7.96, 3.23, 15.24], [6.36, 2.59, 16.16], [6.36, 0.64, 16.16], [9.55, 5.18, 18.0], [9.55, 3.23, 18.0], [7.96, 2.59, 18.92], [7.96, 0.64, 18.92], [7.95, 5.2, 20.75], [7.96, 3.24, 20.77], [6.37, 2.57, 21.61], [6.36, 0.63, 21.69], [0.0, 5.19, 23.53], [0.0, 3.24, 23.55], [7.95, 2.4, 24.13], [7.96, 0.61, 24.43], [9.55, 10.2, 7.27], [0.0, 8.41, 7.01], [7.96, 7.79, 7.81], [7.96, 5.84, 7.88], [7.96, 10.35, 9.78], [7.96, 8.41, 9.73], [6.37, 7.79, 10.64], [6.36, 5.83, 10.65], [9.55, 10.37, 12.49], [9.55, 8.41, 12.49], [7.96, 7.77, 13.41], [7.96, 5.82, 13.41], [7.96, 10.37, 15.24], [7.96, 8.41, 15.24], [6.36, 7.77, 16.16], [6.36, 5.82, 16.16], [9.55, 10.37, 18.0], [9.55, 8.41, 18.0], [7.96, 7.77, 18.92], [7.96, 5.82, 18.92], [7.96, 0.02, 20.76], [7.95, 8.43, 20.76], [6.36, 7.76, 21.61], [6.37, 5.82, 21.69], [0.01, 0.01, 23.6], [0.0, 8.43, 23.53], [7.95, 7.61, 24.11], [7.97, 5.81, 24.42], [8.88, 5.28, 48.99], [6.48, 7.87, 47.68], [8.33, 7.86, 46.61], [4.63, 7.89, 46.61], [6.55, 0.44, 45.53], [6.43, 4.94, 45.53], [4.63, 7.89, 44.46], [8.35, 7.84, 44.47], [6.49, 7.88, 43.37], [4.1, 5.28, 41.84], [8.87, 5.28, 41.83], [6.49, 2.7, 40.3], [3.57, 7.88, 39.22], [9.4, 7.87, 39.22], [6.48, 5.63, 38.14], [6.5, 10.12, 38.15], [9.4, 7.87, 37.08], [3.58, 7.88, 37.07], [1.71, 7.88, 35.99], [4.1, 0.1, 34.46], [8.87, 0.1, 34.45], [6.49, 7.88, 32.92], [8.33, 7.84, 31.82], [4.64, 7.87, 31.82], [6.51, 0.48, 30.61], [6.46, 4.9, 30.59], [4.64, 7.87, 29.69], [8.31, 7.9, 29.68], [6.47, 7.88, 28.59], [3.42, 10.23, 26.98], [4.11, 0.1, 48.99], [1.71, 2.68, 47.68], [3.56, 2.68, 46.61], [9.41, 2.71, 46.61], [1.78, 5.62, 45.53], [1.66, 10.12, 45.53], [9.4, 2.71, 44.46], [3.57, 2.65, 44.47], [1.71, 2.7, 43.37], [8.87, 0.1, 41.84], [4.1, 0.1, 41.83], [1.71, 7.88, 40.3], [8.35, 2.7, 39.22], [4.63, 2.68, 39.22], [1.7, 0.45, 38.14], [1.73, 4.93, 38.15], [4.63, 2.69, 37.08], [8.35, 2.69, 37.07], [6.49, 2.7, 35.99], [8.87, 5.28, 34.46], [4.1, 5.28, 34.45], [1.71, 2.7, 32.92], [3.56, 2.66, 31.83], [9.41, 2.71, 31.83], [1.78, 5.65, 30.68], [1.65, 10.09, 30.71], [9.41, 2.7, 29.7], [3.55, 2.65, 29.69], [1.7, 2.69, 28.63], [9.33, 5.42, 27.05]], "relaxed_positions_A": [[3.18, 5.01, 7.27], [3.18, 3.22, 7.01], [1.59, 2.61, 7.81], [1.59, 0.66, 7.88], [1.59, 5.16, 9.78], [1.59, 3.22, 9.73], [0.0, 2.61, 10.64], [9.55, 0.65, 10.65], [3.18, 5.18, 12.49], [3.18, 3.23, 12.49], [1.59, 2.59, 13.41], [1.59, 0.64, 13.41], [1.59, 5.18, 15.24], [1.59, 3.23, 15.24], [0.0, 2.59, 16.16], [0.0, 0.64, 16.16], [3.18, 5.18, 18.0], [3.18, 3.23, 18.0], [1.59, 2.59, 18.92], [1.59, 0.64, 18.92], [1.59, 5.19, 20.76], [1.59, 3.24, 20.76], [0.0, 2.57, 21.64], [0.0, 0.63, 21.68], [3.17, 5.2, 23.62], [3.17, 3.25, 23.53], [1.59, 2.43, 24.22], [1.61, 0.62, 24.43], [3.18, 10.2, 7.27], [3.18, 8.41, 7.01], [1.59, 7.79, 7.81], [1.59, 5.84, 7.88], [1.59, 10.35, 9.78], [1.59, 8.41, 9.73], [0.0, 7.79, 10.64], [9.55, 5.83, 10.65], [3.18, 10.37, 12.49], [3.18, 8.41, 12.49], [1.59, 7.77, 13.41], [1.59, 5.82, 13.41], [1.59, 10.37, 15.24], [1.59, 8.41, 15.24], [0.0, 7.77, 16.16], [0.0, 5.82, 16.16], [3.18, 10.37, 18.0], [3.18, 8.41, 18.0], [1.59, 7.77, 18.92], [1.59, 5.82, 18.92], [1.59, 0.01, 20.76], [1.59, 8.42, 20.76], [9.54, 7.76, 21.63], [-0.0, 5.82, 21.66], [3.18, 0.02, 23.55], [3.19, 8.44, 23.53], [1.59, 7.63, 24.18], [1.57, 5.82, 24.43], [6.36, 5.01, 7.27], [6.37, 3.22, 7.01], [4.78, 2.61, 7.81], [4.77, 0.66, 7.88], [4.77, 5.16, 9.78], [4.77, 3.22, 9.73], [3.18, 2.61, 10.64], [3.18, 0.65, 10.65], [6.36, 5.18, 12.49], [6.36, 3.23, 12.49], [4.77, 2.59, 13.41], [4.77, 0.64, 13.41], [4.77, 5.18, 15.24], [4.77, 3.23, 15.24], [3.18, 2.59, 16.16], [3.18, 0.64, 16.16], [6.36, 5.18, 18.0], [6.36, 3.23, 18.0], [4.77, 2.59, 18.92], [4.77, 0.64, 18.92], [4.77, 5.2, 20.77], [4.77, 3.24, 20.76], [3.18, 2.58, 21.63], [3.18, 0.64, 21.66], [6.36, 5.2, 23.6], [6.37, 3.25, 23.52], [4.77, 2.45, 24.17], [4.76, 0.64, 24.41], [6.36, 10.2, 7.27], [6.37, 8.41, 7.01], [4.78, 7.79, 7.81], [4.77, 5.84, 7.88], [4.77, 10.35, 9.78], [4.77, 8.41, 9.73], [3.18, 7.79, 10.64], [3.18, 5.83, 10.65], [6.36, 10.37, 12.49], [6.36, 8.41, 12.49], [4.77, 7.77, 13.41], [4.77, 5.82, 13.41], [4.77, 10.37, 15.24], [4.77, 8.41, 15.24], [3.18, 7.77, 16.16], [3.18, 5.82, 16.16], [6.36, 10.37, 18.0], [6.36, 8.41, 18.0], [4.77, 7.77, 18.92], [4.77, 5.82, 18.92], [4.78, 0.01, 20.76], [4.77, 8.42, 20.76], [3.18, 7.75, 21.63], [3.18, 5.81, 21.68], [6.36, 0.02, 23.6], [6.36, 8.43, 23.52], [4.78, 7.61, 24.19], [4.77, 5.81, 24.4], [9.55, 5.01, 7.27], [0.0, 3.22, 7.01], [7.96, 2.61, 7.81], [7.96, 0.66, 7.88], [7.96, 5.16, 9.78], [7.96, 3.22, 9.73], [6.37, 2.61, 10.64], [6.36, 0.65, 10.65], [9.55, 5.18, 12.49], [9.55, 3.23, 12.49], [7.96, 2.59, 13.41], [7.96, 0.64, 13.41], [7.96, 5.18, 15.24], [7.96, 3.23, 15.24], [6.36, 2.59, 16.16], [6.36, 0.64, 16.16], [9.55, 5.18, 18.0], [9.55, 3.23, 18.0], [7.96, 2.59, 18.92], [7.96, 0.64, 18.92], [7.95, 5.19, 20.76], [7.96, 3.23, 20.76], [6.37, 2.57, 21.63], [6.36, 0.63, 21.68], [0.0, 5.2, 23.56], [0.01, 3.25, 23.54], [7.96, 2.43, 24.18], [7.96, 0.63, 24.4], [9.55, 10.2, 7.27], [0.0, 8.41, 7.01], [7.96, 7.79, 7.81], [7.96, 5.84, 7.88], [7.96, 10.35, 9.78], [7.96, 8.41, 9.73], [6.37, 7.79, 10.64], [6.36, 5.83, 10.65], [9.55, 10.37, 12.49], [9.55, 8.41, 12.49], [7.96, 7.77, 13.41], [7.96, 5.82, 13.41], [7.96, 10.37, 15.24], [7.96, 8.41, 15.24], [6.36, 7.77, 16.16], [6.36, 5.82, 16.16], [9.55, 10.37, 18.0], [9.55, 8.41, 18.0], [7.96, 7.77, 18.92], [7.96, 5.82, 18.92], [7.96, 0.01, 20.77], [7.95, 8.42, 20.76], [6.36, 7.76, 21.63], [6.37, 5.82, 21.68], [0.01, 0.02, 23.61], [-0.0, 8.43, 23.52], [7.95, 7.63, 24.18], [7.96, 5.82, 24.4], [8.88, 5.28, 48.89], [6.49, 7.87, 47.58], [8.34, 7.86, 46.5], [4.64, 7.9, 46.5], [6.56, 0.44, 45.43], [6.43, 4.94, 45.43], [4.63, 7.89, 44.36], [8.35, 7.84, 44.36], [6.49, 7.88, 43.27], [4.1, 5.28, 41.73], [8.87, 5.28, 41.73], [6.49, 2.7, 40.19], [3.58, 7.88, 39.11], [9.4, 7.87, 39.11], [6.48, 5.63, 38.04], [6.5, 10.12, 38.04], [9.41, 7.87, 36.97], [3.58, 7.88, 36.97], [1.72, 7.88, 35.89], [4.1, 0.1, 34.35], [8.87, 0.1, 34.35], [6.49, 7.88, 32.81], [8.35, 7.83, 31.71], [4.62, 7.9, 31.72], [6.53, 0.44, 30.55], [6.43, 4.94, 30.57], [4.63, 7.86, 29.57], [8.34, 7.91, 29.57], [6.48, 7.86, 28.47], [3.53, 10.27, 27.16], [4.11, 0.1, 48.89], [1.71, 2.68, 47.58], [3.56, 2.68, 46.5], [9.41, 2.71, 46.5], [1.78, 5.62, 45.43], [1.66, 10.12, 45.43], [9.4, 2.71, 44.36], [3.58, 2.65, 44.36], [1.72, 2.7, 43.27], [8.88, 0.1, 41.73], [4.1, 0.1, 41.73], [1.72, 7.88, 40.19], [8.35, 2.7, 39.11], [4.63, 2.68, 39.11], [1.71, 0.45, 38.04], [1.73, 4.93, 38.04], [4.63, 2.69, 36.97], [8.35, 2.69, 36.97], [6.49, 2.7, 35.89], [8.88, 5.28, 34.35], [4.1, 5.28, 34.35], [1.72, 2.7, 32.81], [3.58, 2.63, 31.72], [9.39, 2.76, 31.73], [1.81, 5.6, 30.65], [1.62, 10.14, 30.7], [9.39, 2.68, 29.59], [3.57, 2.66, 29.57], [1.7, 2.68, 28.51], [9.23, 5.4, 27.21]], "largest_force_eV_per_A": 0.046}, "notes_on_the_results": {"warnings": ["Cs₂P₃'s bare levels, and so the dipole, are those of its partly filled plane, and may be far from a real surface's. So may the line-up, where the crystals hardly bond.", "In r²SCAN's narrower gaps the two crystals' bands overlap, so charge that passes between them may make the offsets too small."]}, "run_times": ["structure search with the learned potential PET-MAD and D3 (228 atoms): 497 s on 16 vCPUs (AMD EPYC).", "r²SCAN+rVV10 potentials and edges of a bulk crystal in our DFT code, 2 runs (4 to 10 atoms): 6 to 7 s each on 16 vCPUs (AMD EPYC, Intel Xeon).", "HSE06 band edges of a bulk crystal in our DFT code, 2 runs (4 to 10 atoms): 9 to 12 s each on 16 vCPUs (Intel Xeon).", "r²SCAN+rVV10 relaxation of a slab in our DFT code, 3 runs (60 to 228 atoms): 45 to 464 s each on 16 vCPUs (AMD EPYC).", "r²SCAN+rVV10 single point of a slab in our DFT code, 3 runs (60 to 228 atoms): 23 to 237 s each on 16 vCPUs (AMD EPYC)."]}